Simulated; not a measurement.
{"formula": "Ag6TaNbS8", "space_group": "P-4m2", "property": "infrared spectrum", "method": {"name": "r²SCAN+rVV10, from the harmonic vibrations at Γ and the Born charges, with the response to a field in r²SCAN", "program": "dft", "known_error": "In our tests of r²SCAN on 200 measured infrared and Raman lines of 41 crystals, half of the frequencies were within 1.6% and nine in ten within 7%, soft ones worst, but no intensity was compared with a measurement."}, "notes": ["By symmetry, the optical modes are 5A1 + 3B1, seen in Raman spectra alone; 9B2 + 12E, seen in both Raman and infrared spectra; and 4A2, seen in neither.", "Only a few kinds of bond are examined in naming a mode's motion, so it may also stretch others.", "The lines are at their harmonic, transverse frequencies. Stability away from Γ wasn't calculated. Intensities are areas, averaged over directions and for a mole of the formula as it's written. A relative one has the largest as 100, and is null where symmetry forbids the line. Brackets give the direction of the field that is absorbed. Only the main shares of the kinetic energy are given.", "The values leave out spin–orbit coupling.", "The remaining notes are on the crystal's structure and ground state.", "r²SCAN+rVV10 puts Cu's and Ag's filled d levels too high, so such a compound's gap is typically 0.6 to 1.1 eV too narrow, and can close."], "caution": "Some of these results are doubtful; see the notes after them.", "structure": {"cell": {"a": 8.489, "c": 6}, "sites": [["Ag", "1a", 0, 0, 0], ["Ag", "1b", 0.5, 0.5, 0], ["Ag", "4i", 0.2488, 0.2488, 0.5], ["Ta", "1c", 0.5, 0.5, 0.5], ["Nb", "1d", 0, 0, 0.5], ["S", "4j", 0.2253, 0, 0.2743], ["S", "4k", 0.2756, 0.5, 0.2762]], "relaxed_in": "r²SCAN+rVV10", "starting_structure": "a guess, made by putting other elements into another crystal's structure, and relaxing or resizing it with learned potentials"}, "values": {"infrared_active_lines": 21, "strongest_line_cm-1": 376, "its_intensity_km_per_mol": 462, "total_intensity_km_per_mol": 1095, "highest_polar_longitudinal_frequency_cm-1": 395, "lines": [{"frequency_cm-1": 11, "symmetry": "A2", "relative_intensity": null, "raman_active": false, "kinetic_energy": "Ag 85%"}, {"frequency_cm-1": 36, "symmetry": "B2 (∥ c)", "relative_intensity": 0, "raman_active": true, "kinetic_energy": "Ag 61%, S 18%"}, {"frequency_cm-1": 38, "symmetry": "E (⊥ c)", "relative_intensity": 0, "raman_active": true, "kinetic_energy": "Ag 90%"}, {"frequency_cm-1": 39, "symmetry": "A2", "relative_intensity": null, "raman_active": false, "kinetic_energy": "Ag 90%"}, {"frequency_cm-1": 40, "symmetry": "E (⊥ c)", "relative_intensity": 0, "raman_active": true, "kinetic_energy": "Ag 90%"}, {"frequency_cm-1": 63, "symmetry": "E (⊥ c)", "relative_intensity": 0, "raman_active": true, "kinetic_energy": "Ag 82%"}, {"frequency_cm-1": 94, "symmetry": "B2 (∥ c)", "relative_intensity": 0, "raman_active": true, "kinetic_energy": "Ag 74%, Ta 23%"}, {"frequency_cm-1": 96, "symmetry": "E (⊥ c)", "relative_intensity": 0, "raman_active": true, "kinetic_energy": "Ag 72%, Ta 22%"}, {"frequency_cm-1": 98, "symmetry": "B1", "relative_intensity": null, "raman_active": true, "kinetic_energy": "Ag 89%"}, {"frequency_cm-1": 102, "symmetry": "B2 (∥ c)", "relative_intensity": 0, "raman_active": true, "kinetic_energy": "Ag 87%"}, {"frequency_cm-1": 117, "symmetry": "E (⊥ c)", "relative_intensity": 0, "raman_active": true, "kinetic_energy": "Ag 45%, Ta 35%"}, {"frequency_cm-1": 120, "symmetry": "A1", "relative_intensity": null, "raman_active": true, "kinetic_energy": "Ag 95%"}, {"frequency_cm-1": 126, "symmetry": "B2 (∥ c)", "relative_intensity": 0, "raman_active": true, "kinetic_energy": "Ag 63%, Ta 26%"}, {"frequency_cm-1": 141, "symmetry": "E (⊥ c)", "relative_intensity": 2, "raman_active": true, "kinetic_energy": "Nb 41%, Ag 34%, S 25%"}, {"frequency_cm-1": 142, "symmetry": "B2 (∥ c)", "relative_intensity": 0, "raman_active": true, "kinetic_energy": "Ag 41%, Nb 36%, S 23%"}, {"frequency_cm-1": 207, "symmetry": "A2", "relative_intensity": null, "raman_active": false, "kinetic_energy": "S 85%"}, {"frequency_cm-1": 221, "symmetry": "E (⊥ c)", "relative_intensity": 0, "raman_active": true, "kinetic_energy": "S 90%"}, {"frequency_cm-1": 225, "symmetry": "A2", "relative_intensity": null, "raman_active": false, "kinetic_energy": "S 90%"}, {"frequency_cm-1": 225, "symmetry": "E (⊥ c)", "relative_intensity": 0, "raman_active": true, "kinetic_energy": "S 90%"}, {"frequency_cm-1": 260, "symmetry": "B2 (∥ c)", "relative_intensity": 6, "raman_active": true, "kinetic_energy": "S 86%"}, {"frequency_cm-1": 260, "symmetry": "E (⊥ c)", "relative_intensity": 11, "raman_active": true, "kinetic_energy": "S 87%"}, {"frequency_cm-1": 268, "symmetry": "A1", "relative_intensity": null, "raman_active": true, "kinetic_energy": "S 96%"}, {"frequency_cm-1": 268, "symmetry": "B1", "relative_intensity": null, "raman_active": true, "kinetic_energy": "S 89%"}, {"frequency_cm-1": 269, "symmetry": "E (⊥ c)", "relative_intensity": 0, "raman_active": true, "kinetic_energy": "S 95%"}, {"frequency_cm-1": 270, "symmetry": "B2 (∥ c)", "relative_intensity": 0, "raman_active": true, "kinetic_energy": "S 88%"}, {"frequency_cm-1": 274, "symmetry": "A1", "relative_intensity": null, "raman_active": true, "kinetic_energy": "S 100%"}, {"frequency_cm-1": 274, "symmetry": "B1", "relative_intensity": null, "raman_active": true, "kinetic_energy": "S 100%"}, {"frequency_cm-1": 375, "symmetry": "B2 (∥ c)", "relative_intensity": 39, "raman_active": true, "kinetic_energy": "S 80%, Ta 18%", "motion": "stretches Ta–S"}, {"frequency_cm-1": 376, "symmetry": "E (⊥ c)", "relative_intensity": 100, "raman_active": true, "kinetic_energy": "S 80%, Ta 17%", "motion": "stretches Ta–S"}, {"frequency_cm-1": 382, "symmetry": "A1", "relative_intensity": null, "raman_active": true, "kinetic_energy": "S 99%", "motion": "stretches Nb–S"}, {"frequency_cm-1": 387, "symmetry": "B2 (∥ c)", "relative_intensity": 33, "raman_active": true, "kinetic_energy": "S 65%, Nb 34%", "motion": "stretches Nb–S"}, {"frequency_cm-1": 390, "symmetry": "E (⊥ c)", "relative_intensity": 44, "raman_active": true, "kinetic_energy": "S 65%, Nb 33%", "motion": "stretches Nb–S"}, {"frequency_cm-1": 397, "symmetry": "A1", "relative_intensity": null, "raman_active": true, "kinetic_energy": "S 100%", "motion": "stretches Ta–S"}]}, "ground_state": {"method": "r²SCAN+rVV10", "program": "dft", "energy_above_hull_meV_per_atom": 37, "magnetic_order": "none"}, "notes_on_the_results": {"notes": ["The Born charges, as means over directions and each element's atoms, are 0.43 for Ag, 2.24 for Ta, 2.19 for Nb and −0.87 for S. A line's dipole needn't follow from the mean Born charges, since their principal values run from −1.74 to −0.40 for S.", "The lowest vibration at Γ, at 11 cm⁻¹, is too near zero to tell whether the crystal would distort."]}, "run_times": {"this_property": ["r²SCAN+rVV10 finite-difference Γ-point phonons with their ground state (16 atoms, 54 k-points): 1.8 min on 16 vCPUs (AMD EPYC).", "r²SCAN DFPT permittivity and Born charges with their ground state (16 atoms, 54 k-points, further k-points of its own for the field's response): 19 s on 16 vCPUs (AMD EPYC).", "Together these used 34 vCPU-minutes."]}}